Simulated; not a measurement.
{"formula": "FeIrS4", "space_group": "P2_1/c", "property": "plasma frequency and Fermi velocity", "method": {"name": "r²SCAN", "program": "The DFT code and BoltzTraP2 26.3.1", "known_error": "In our tests on 28 metals, its plasma frequencies missed the measured ones by 13% in the median and were mostly too high, most of all in the magnets Fe and FeSn, at 1.7 and 2.6 times the measured."}, "notes": ["BoltzTraP2 interpolated the bands from 865 irreducible k-points. The sums over the Fermi surface are at 300 K, without spin–orbit coupling. The plasma frequency is Drude's, unscreened. All electrons are taken to have one mean free path λ, which isn't calculated. Correlations that make electrons heavier are left out.", "These are the figures of the magnetic order that is given, and can change much with that order.", "The remaining notes are on the crystal's structure and ground state.", "Without a U, r²SCAN can turn an insulating sulfide or selenide with moments into a metal, as r²SCAN did GaV₄S₈ in our tests, though most such metals had no gap in HSE06 either."], "caution": "The crystal's structure or ground state is in some doubt; see the notes after the results.", "structure": {"cell": {"a": 5.554, "b": 5.546, "c": 5.556, "beta": 90.54}, "sites": [["Fe", "2a", 0, 0, 0], ["Ir", "2d", 0.5, 0, 0.5], ["S", "4e", 0.1121, 0.1261, 0.626], ["S", "4e", 0.3655, 0.6177, 0.6178]], "relaxed_in": "r²SCAN", "starting_structure": "a guess, made by putting other elements into a structure that a learned potential had relaxed, and scaling its cell"}, "values": {"plasma_frequency_eV": 2.28, "rms_fermi_velocity_1e5_m_per_s": 2.33, "resistivity_times_mean_free_path_1e-16_ohm_m2": 24.4, "lowest_plasma_frequency_eV": 2.07, "highest_plasma_frequency_eV": 2.43, "resistivity_times_mean_free_path_along_best_axis_1e-16_ohm_m2": 22.5, "resistivity_times_mean_free_path_along_worst_axis_1e-16_ohm_m2": 29.0, "spin_polarisation_of_current_percent": 14}, "ground_state": {"method": "r²SCAN", "program": "dft", "energy_above_hull_meV_per_atom": 82, "magnetic_order": "ferromagnetic", "kind_of_order_is_decided_in_this_method": false}, "notes_on_the_results": {"notes": ["The plasma frequency is 2.43 eV at 7° from [10−1], 2.31 along b and 2.07 at 7° from [101], with a root mean square of 2.28.", "The resistivity times λ is 22.5 × 10⁻¹⁶ Ω m² at 6° from [10−1], 22.6 along b and 29.0 at 6° from [101], with a harmonic mean of 24.4.", "The mean plasma frequency is 1.72 eV for the majority spin and 1.49 eV for the minority spin, which add in squares. In these sums the two spins have 0.40 and 0.12 states per eV and atom, with root-mean-square velocities of 2.00 and 3.21 × 10⁵ m/s. With one relaxation time, the current's spin polarisation is 14%, in favour of the majority spin.", "The remaining notes are on the crystal's structure and ground state.", "The magnetic order is undecided, since the lowest states are too close to rank with confidence. DFT often gives a metal weak moments that the real one lacks, so this one's may not be real."]}, "run_times": {"this_property": ["r²SCAN single point with band energies, 6 runs (12 atoms, 540 k-points, spin-polarised): from 28 s (bands at 128 k-points) to 61 s (bands at 320 k-points) on 16 vCPUs, summing to 3.9 min.", "BoltzTraP2, band interpolation and Boltzmann transport, 3 runs (12 atoms, 10 bands): from 4 s (128 irreducible k-points) to 6 s (865 irreducible k-points) on 4 vCPUs (Intel Xeon), summing to 14 s.", "Together these used 64 vCPU-minutes."]}}